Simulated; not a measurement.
{"formula": "Zr2S3", "space_group": "R-3", "property": "Bader charges", "method": {"name": "r²SCAN, with Bader's analysis of the density", "program": "our DFT code", "known_error": "In our tests on over 100 crystals, our DFT code's and VASP's mean charges of an element differed by 0.01 e in the median, and by about 0.3 e at most, in perchlorates, where our DFT code's match a calculation with all the electrons."}, "notes": ["Sites are numbered by element in the order of the structure's list, and are given only where an element's atoms differ by 0.05 e or more.", "A Bader charge is not an oxidation state: in a salt it's usually smaller, and in an alloy it also counts how the atoms share the space.", "Our own script averages the atoms' charges, and gives any maximum of the density on a bond between two like atoms of a non-metal or metalloid to those atoms.", "Electrons between the atoms, as in an electride, count as an atom's unless the density has a maximum there."], "values": {"mean_charges_e": {"Zr": 1.91, "S": -1.27}, "charges_of_unlike_sites_e": {"Zr1": 1.92, "Zr2": 1.95, "Zr3": 1.88}, "mean_basin_volumes_Å3": {"Zr": 13.3, "S": 26.3}}, "structure": {"cell": {"a": 6.273, "c": 18.573}, "sites": [["Zr", "3a", 0, 0, 0], ["Zr", "3b", 0, 0, 0.5], ["Zr", "6c", 0, 0, 0.1685], ["S", "18f", 0.0019, 0.3376, 0.2504]], "relaxed_in": "r²SCAN", "starting_structure": "a guess, made by putting other elements into another crystal's structure, and relaxing or resizing it with learned potentials"}, "ground_state": {"method": "r²SCAN", "program": "our DFT code", "energy_above_hull_meV_per_atom": 46, "magnetic_order": "none"}, "notes_on_the_results": {"notes": ["The remaining notes are on the crystal's structure and ground state.", "The crystal lies 46 meV per atom above another structure of this formula, one built by analogy with a form of Zr₂Se₃, in space group C2/m."]}, "run_times": {"this_property": ["Our DFT code, r²SCAN single point with Bader charges (10 atoms, 448 k-points): 8 s on 16 vCPUs (AMD EPYC)."]}}